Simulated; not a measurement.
{"material": "Pm-3m LaCd(110) on Pmc2₁ ScAlN₂(110) [wurtzite (10-10)]", "family": "metals on semiconductors and insulators", "design": {"substrate": "ScAlN2", "film": "LaCd", "fit": 1}, "method": "One abrupt interface between two stoichiometric slabs in vacuum, at 0 K, with the film strained to the substrate. Indices are on the axes of each space group's standard setting. Each crystal was relaxed beforehand in r²SCAN+rVV10 in VASP. The learned potential PET-MAD ranked its faces and endings, and with D3 chose the arrangement, and but for magnetic metals and some other magnets set the film's thinning and inner displacements and each slab's far face, which DFT holds as they are. r²SCAN+rVV10 in our DFT code (PAW, 480 eV, dipole correction) relaxed up to 6 Å on each side of the interface, and the same atoms of each slab alone, for up to three pairs of endings. The values are those of the pair with the highest work of separation less the cost of its two cuts, which is the potential's less what the bare slabs gain in DFT. Band edges are those of the unstrained bulk crystals in HSE06, plus any spin–orbit shift from r²SCAN in VASP, lined up by the atoms' potentials in each slab's middle, and followed to the interface along any field there.", "check_against_measurements": {"summary": "The barriers were compared with published measurements on 249 pairs, whatever face was measured and with a pair's two barriers related by its measured gap, and were 0.45 eV off for electrons and 0.53 for holes (root mean square), with the largest misses on wide gaps. Their differences between two substrates under one metal beat predicting none, though for electrons only narrowly without the gaps of over 5 eV, but those between two metals on one substrate didn't: they were 0.44 eV off against 0.38, though 70% of those measured at 0.2 eV or more had the right sign. The works were compared with those of 62 pairs, mostly from liquid drops on ceramics or glass and then raised by 28% (the median by which the solid metals' calculated surface energies exceed their liquids' measured surface tensions), and were 0.76 J/m² too high on average, most of all on nitrides, SiC and diamond, and their differences were worse than predicting none (1.04 against 0.54 J/m²). The dipole is unchecked. Where two metals' barriers were calculated to differ by 0.65 eV or more, the measured difference was typically a third of that, so a ranking of metals is the calculation's, and may not hold in real contacts. The 25 electron barriers that were calculated at 0.6 eV or less, with 1.5 eV or more for holes, were 0.5 eV too low on average. About a fifth of the library was added after this comparison: most of its magnets, ordered alloys and semimetals, every crystal of over 24 atoms, and those with Pr, Nd or a noble gas. Eleven electron barriers with those metals, seven of them Cr's, were then 0.77 eV off, or 0.43 without Cr on BN, which was 2.2 eV too low. Three more were stopped unfinished.", "properties": {"electron barrier": {"bar": "missed, with an error in a change of substrate of 0.63 eV, against a bar of 0.40 and 1.31 for predicting no change", "least_change_taken_as_resolved": "0.65 eV"}, "hole barrier": {"bar": "missed, with an error in a change of substrate of 0.80 eV, against a bar of 0.40 and 1.71 for predicting no change", "least_change_taken_as_resolved": "0.8 eV"}}, "failed": {"a barrier's change between two metals on one substrate": "an error of 0.44 eV, against a bar of 0.40 and 0.38 for predicting no change", "work of separation": "an error in a change of 1.04 J/m², against a bar of 0.45 and 0.54 for predicting no change"}}, "known_limit": "Against measurements of liquid metals on crystals with a gap, this method's works of separation did worse than predicting no change. They are those of ideal, clean faces, and can be many times the measured ones, above all on diamond, SiC and nitrides.", "warnings": ["ScAlN₂ is a small ordered cell, which stands for a crystal whose mixed atoms are usually disordered. Its gap and band edges may differ from a random one's by a few tenths of an eV.", "Nothing tests how far the two crystals would react in time, or whether this interface could be grown. Other faces, endings or oxygen contents can give very different values."], "caution": "Some of these results are doubtful; see the notes after them.", "substrate": {"formula": "ScAlN2", "space_group": "Pmc2_1", "lattice_lengths_A": [3.322, 5.916, 4.934], "face": "(110)", "cells_in_the_ending": 1, "outer_planes_before_relaxing": "ScAlN₂, ScAlN₂ at 1.0 Å, ScAlN₂ at 3.0 Å", "on_the_relaxed_bare_face": "each element's outermost atom lies at a depth of 0.0 Å for Sc, 0.1 Å for N and 0.5 Å for Al", "hse06_gap_eV": 4.21, "r2scan_rvv10_gap_without_spin_orbit_coupling_eV": 3.37, "spin_orbit_coupling_included": false, "bare_ionisation_energy_eV": 5.17, "bare_electron_affinity_eV": 0.96}, "film": {"formula": "LaCd", "space_group": "Pm-3m", "lattice_lengths_A": [3.905, 3.905, 3.905], "face": "(110)", "cells_in_the_ending": 1, "outer_planes_before_relaxing": "LaCd, LaCd at 2.8 Å", "on_the_relaxed_bare_face": "each element's outermost atom lies at a depth of 0.0 Å for La and 0.1 Å for Cd", "note": "The lattice lengths are the unstrained crystal's, and the bare levels the strained film's.", "bare_work_function_eV": 3.26}, "fit": "3 cells of LaCd(110) on 2 of ScAlN₂(110), with [1-11] along [1-10], in 66.9 Å² and 142 atoms; the film is strained by +3.2% and +0.3% in the plane and −1.7% along its normal", "values": {"electron_barrier_eV": 1.42, "hole_barrier_eV": 2.79, "work_of_separation_J_per_m2": 1.79, "shortest_distance_across_A": 2.3, "interface_dipole_eV": 0.88}, "standard_errors": {}, "definitions": {"electron_barrier_eV": "The substrate's conduction edge less the Fermi level.", "hole_barrier_eV": "The Fermi level less the substrate's valence edge.", "work_of_separation_J_per_m2": "The energy to part the interface into two relaxed slabs, with the film still strained.", "shortest_distance_across_A": "The shortest distance between an atom of the substrate and one of the film.", "interface_dipole_eV": "How far joining raises the film's levels against the substrate's, from where a common vacuum level puts them."}, "search": ["the learned potential PET-MAD, with D3's dispersion, relaxed 32 placings, and has a work of separation of 1.95 J/m² for this one", "ScAlN₂ ends, before relaxing and in one cell of its face, in ScAlN₂, ScAlN₂ at 1.0 Å, ScAlN₂ at 3.0 Å", "LaCd ends, before relaxing and in one cell of its face, in LaCd, LaCd at 2.8 Å", "ScAlN₂'s indices are on its ordered cell's axes, and its (110) is the (10-10) face of its parent wurtzite"], "other_endings": [], "bonding": "shortest distance across 2.30 Å (La–N, the film's atom first); contacts within 1.17 times their covalent radii and 0.7 Å of both atoms' shortest: La–N 9.0 per nm² at 2.30–3.19 Å, Cd–Al 3.0 per nm² at 2.93–3.03 Å, La–Al 4.5 per nm² at 2.97–3.31 Å, Cd–Sc 6.0 per nm² at 3.14–3.45 Å, La–Sc 4.5 per nm² at 3.16–3.46 Å", "structure": {"cell_A": [[0.0, 6.784, 0.0], [-9.868, 0.0, 0.0], [0.0, 0.0, 44.8]], "symbols": "N Sc Al N N Al Sc N N Sc Al N N Al Sc N N Sc Al N N Al Sc N N Sc Al N N Al Sc N N Sc Al N N Al Sc N N Sc Al N N Al Sc N N Sc Al N N Al Sc N N Sc Al N N Al Sc N N Sc Al N N Al Sc N N Sc Al N N Al Sc N N Sc Al N N Al Sc N N Sc Al N N Al Sc N N Sc Al N N Al Sc N N Sc Al N N Al Sc N La Cd La Cd La Cd La Cd La Cd La Cd La Cd La Cd La Cd La Cd La Cd La Cd La Cd La Cd La Cd", "substrate_atoms": 112, "positions_from_the_learned_potential_A": [[-0.44, 4.73, 6.8], [-2.42, 4.68, 6.64], [-2.27, 1.22, 7.12], [-0.53, 1.12, 6.76], [-3.0, 6.41, 7.57], [-4.9, 6.36, 7.61], [-0.01, 2.88, 7.63], [-2.77, 2.9, 7.74], [-0.33, 6.38, 9.57], [-2.48, 6.29, 9.6], [-2.37, 2.87, 9.65], [-0.5, 2.75, 9.66], [-2.96, 1.3, 10.46], [-4.86, 1.21, 10.53], [-0.01, 4.52, 10.58], [-2.78, 4.48, 10.62], [-0.31, 1.23, 12.44], [-2.47, 1.18, 12.46], [-2.38, 4.5, 12.51], [-0.5, 4.39, 12.56], [-2.96, 2.95, 13.37], [-4.84, 2.85, 13.43], [-0.0, 6.16, 13.48], [-2.77, 6.12, 13.5], [-0.31, 2.85, 15.33], [-2.47, 2.81, 15.36], [-2.38, 6.12, 15.4], [-0.5, 6.02, 15.46], [-2.96, 4.58, 16.27], [-4.84, 4.47, 16.33], [-0.0, 1.0, 16.37], [-2.77, 0.96, 16.4], [-0.31, 4.48, 18.23], [-2.47, 4.44, 18.25], [-2.38, 0.96, 18.3], [-0.5, 0.86, 18.36], [-2.96, 6.2, 19.17], [-4.84, 6.1, 19.23], [-0.0, 2.63, 19.27], [-2.77, 2.59, 19.29], [-0.31, 6.11, 21.13], [-2.47, 6.1, 21.13], [-2.37, 2.59, 21.19], [-0.5, 2.54, 21.29], [-2.96, 1.06, 22.11], [-4.83, 0.95, 22.1], [-0.06, 4.31, 22.2], [-2.76, 4.23, 22.18], [-0.33, 0.91, 23.96], [-2.52, 0.89, 24.12], [-2.49, 4.27, 24.06], [-0.6, 4.26, 24.33], [-2.95, 2.71, 25.1], [-4.81, 2.62, 24.91], [-9.65, 6.05, 25.14], [-3.0, 5.82, 25.17], [-5.37, 4.73, 6.8], [-7.35, 4.68, 6.64], [-7.2, 1.22, 7.12], [-5.46, 1.12, 6.76], [-7.93, 6.41, 7.57], [-9.83, 6.36, 7.61], [-4.94, 2.88, 7.63], [-7.7, 2.9, 7.74], [-5.26, 6.38, 9.57], [-7.41, 6.29, 9.6], [-7.3, 2.87, 9.65], [-5.43, 2.75, 9.66], [-7.9, 1.3, 10.46], [-9.79, 1.21, 10.53], [-4.94, 4.52, 10.58], [-7.71, 4.48, 10.62], [-5.24, 1.23, 12.44], [-7.4, 1.18, 12.46], [-7.31, 4.5, 12.51], [-5.43, 4.39, 12.56], [-7.9, 2.95, 13.37], [-9.78, 2.85, 13.43], [-4.94, 6.16, 13.48], [-7.71, 6.12, 13.5], [-5.24, 2.85, 15.33], [-7.4, 2.81, 15.36], [-7.31, 6.12, 15.4], [-5.43, 6.02, 15.46], [-7.9, 4.58, 16.27], [-9.78, 4.47, 16.33], [-4.94, 1.0, 16.37], [-7.71, 0.96, 16.4], [-5.24, 4.48, 18.23], [-7.4, 4.44, 18.25], [-7.31, 0.96, 18.3], [-5.43, 0.86, 18.36], [-7.9, 6.2, 19.17], [-9.78, 6.1, 19.23], [-4.94, 2.63, 19.27], [-7.71, 2.59, 19.29], [-5.24, 6.12, 21.13], [-7.41, 6.09, 21.14], [-7.33, 2.6, 21.16], [-5.44, 2.5, 21.26], [-7.9, 1.07, 22.07], [-9.77, 0.95, 22.08], [-4.91, 4.28, 22.09], [-7.77, 4.22, 22.12], [-5.2, 0.96, 24.03], [-7.35, 1.01, 24.04], [-7.33, 4.24, 23.95], [-5.45, 4.13, 24.07], [-7.98, 2.78, 24.92], [-9.84, 2.55, 24.85], [-5.16, 5.85, 25.08], [-7.62, 5.87, 24.9], [-4.59, 0.16, 38.16], [-4.59, 3.55, 38.05], [-2.94, 2.41, 35.41], [-6.24, 1.29, 35.56], [-4.59, 0.15, 32.77], [-4.59, 3.55, 32.77], [-2.86, 2.36, 30.19], [-6.23, 1.65, 29.91], [-3.82, 0.79, 27.37], [-4.83, 3.84, 27.8], [-7.88, 2.42, 38.16], [-7.88, 5.81, 38.05], [-6.23, 4.68, 35.41], [-9.52, 3.55, 35.56], [-7.88, 2.42, 32.77], [-7.88, 5.81, 32.77], [-6.17, 5.08, 30.25], [-9.52, 3.27, 30.01], [-7.78, 3.23, 27.16], [-7.21, 6.58, 27.46], [-1.3, 4.68, 38.16], [-1.3, 1.29, 38.05], [-9.52, 0.15, 35.41], [-2.95, 5.81, 35.56], [-1.31, 4.68, 32.77], [-1.31, 1.28, 32.77], [-9.49, 6.59, 29.92], [-2.9, 5.74, 30.0], [-1.91, 4.28, 26.94], [-0.57, 1.34, 27.45]], "relaxed_positions_A": [[-0.44, 4.73, 6.8], [-2.42, 4.68, 6.64], [-2.27, 1.22, 7.12], [-0.53, 1.12, 6.76], [-3.0, 6.41, 7.57], [-4.9, 6.36, 7.61], [-0.01, 2.88, 7.63], [-2.77, 2.9, 7.74], [-0.33, 6.38, 9.57], [-2.48, 6.29, 9.6], [-2.37, 2.87, 9.65], [-0.5, 2.75, 9.66], [-2.96, 1.3, 10.46], [-4.86, 1.21, 10.53], [-0.01, 4.52, 10.58], [-2.78, 4.48, 10.62], [-0.31, 1.23, 12.44], [-2.47, 1.18, 12.46], [-2.38, 4.5, 12.51], [-0.5, 4.39, 12.56], [-2.96, 2.95, 13.37], [-4.84, 2.85, 13.43], [-0.0, 6.16, 13.48], [-2.77, 6.12, 13.5], [-0.31, 2.85, 15.33], [-2.47, 2.81, 15.36], [-2.38, 6.12, 15.4], [-0.5, 6.02, 15.46], [-2.96, 4.58, 16.27], [-4.84, 4.47, 16.33], [-0.0, 1.0, 16.37], [-2.77, 0.96, 16.4], [-0.31, 4.48, 18.23], [-2.47, 4.44, 18.25], [-2.38, 0.96, 18.3], [-0.5, 0.86, 18.36], [-2.96, 6.2, 19.17], [-4.84, 6.1, 19.23], [-0.0, 2.63, 19.27], [-2.77, 2.59, 19.29], [-0.31, 6.1, 21.12], [-2.47, 6.09, 21.15], [-2.37, 2.59, 21.2], [-0.49, 2.54, 21.27], [-2.94, 1.05, 22.09], [-4.82, 0.95, 22.1], [-0.06, 4.3, 22.24], [-2.77, 4.23, 22.19], [-0.34, 0.92, 23.94], [-2.54, 0.89, 24.13], [-2.5, 4.27, 24.09], [-0.6, 4.25, 24.33], [-2.93, 2.7, 25.08], [-4.8, 2.58, 24.98], [-9.67, 6.07, 25.13], [-3.01, 5.83, 25.18], [-5.37, 4.73, 6.8], [-7.35, 4.68, 6.64], [-7.2, 1.22, 7.12], [-5.46, 1.12, 6.76], [-7.93, 6.41, 7.57], [-9.83, 6.36, 7.61], [-4.94, 2.88, 7.63], [-7.7, 2.9, 7.74], [-5.26, 6.38, 9.57], [-7.41, 6.29, 9.6], [-7.3, 2.87, 9.65], [-5.43, 2.75, 9.66], [-7.9, 1.3, 10.46], [-9.79, 1.21, 10.53], [-4.94, 4.52, 10.58], [-7.71, 4.48, 10.62], [-5.24, 1.23, 12.44], [-7.4, 1.18, 12.46], [-7.31, 4.5, 12.51], [-5.43, 4.39, 12.56], [-7.9, 2.95, 13.37], [-9.78, 2.85, 13.43], [-4.94, 6.16, 13.48], [-7.71, 6.12, 13.5], [-5.24, 2.85, 15.33], [-7.4, 2.81, 15.36], [-7.31, 6.12, 15.4], [-5.43, 6.02, 15.46], [-7.9, 4.58, 16.27], [-9.78, 4.47, 16.33], [-4.94, 1.0, 16.37], [-7.71, 0.96, 16.4], [-5.24, 4.48, 18.23], [-7.4, 4.44, 18.25], [-7.31, 0.96, 18.3], [-5.43, 0.86, 18.36], [-7.9, 6.2, 19.17], [-9.78, 6.1, 19.23], [-4.94, 2.63, 19.27], [-7.71, 2.59, 19.29], [-5.24, 6.11, 21.12], [-7.42, 6.07, 21.16], [-7.32, 2.6, 21.17], [-5.43, 2.5, 21.25], [-7.89, 1.06, 22.05], [-9.78, 0.95, 22.09], [-4.92, 4.27, 22.13], [-7.77, 4.21, 22.13], [-5.19, 0.94, 24.0], [-7.34, 1.01, 24.03], [-7.34, 4.23, 23.98], [-5.45, 4.1, 24.09], [-7.98, 2.76, 24.92], [-9.85, 2.53, 24.89], [-5.18, 5.84, 25.09], [-7.63, 5.89, 24.84], [-4.44, 0.19, 38.21], [-4.44, 3.58, 38.09], [-2.79, 2.45, 35.46], [-6.08, 1.33, 35.61], [-4.44, 0.19, 32.81], [-4.44, 3.58, 32.81], [-2.91, 2.14, 30.16], [-6.22, 1.58, 29.89], [-3.67, 0.62, 27.39], [-4.76, 3.73, 27.78], [-7.73, 2.45, 38.21], [-7.73, 5.85, 38.09], [-6.08, 4.71, 35.46], [-9.37, 3.59, 35.61], [-7.73, 2.45, 32.81], [-7.73, 5.84, 32.81], [-6.12, 5.06, 30.23], [-9.55, 3.16, 30.05], [-7.7, 2.98, 27.19], [-7.37, 6.33, 27.46], [-1.15, 4.72, 38.21], [-1.15, 1.32, 38.09], [-9.37, 0.19, 35.46], [-2.8, 5.85, 35.61], [-1.15, 4.71, 32.81], [-1.15, 1.32, 32.81], [-9.48, 6.56, 30.01], [-2.85, 5.52, 30.07], [-1.8, 4.18, 26.97], [-0.51, 1.26, 27.47]], "largest_force_eV_per_A": 0.043}, "notes_on_the_results": {"warnings": ["In the joined cell, through much of the slab of LaCd, some distances between neighbours have changed by about 0.3 Å beyond any strain, so it may no longer have the structure that is named."]}, "run_times": ["structure search with the learned potential PET-MAD and D3 (142 atoms): 205 s on 16 vCPUs (Intel Xeon).", "r²SCAN+rVV10 potentials and edges of a bulk crystal in our DFT code (8 atoms): 4 s on 16 vCPUs (AMD EPYC).", "HSE06 band edges of a bulk crystal in our DFT code (8 atoms): 5 s on 16 vCPUs (AMD EPYC).", "r²SCAN+rVV10 relaxation of a slab in our DFT code, 2 runs (112 to 142 atoms): 59 to 680 s each on 16 vCPUs (AMD EPYC).", "r²SCAN+rVV10 single point of a slab in our DFT code, 2 runs (112 to 142 atoms): 97 to 639 s each on 16 vCPUs (AMD EPYC, Intel Xeon).", "r²SCAN+rVV10 relaxation of a slab in our DFT code (30 atoms): 90 s on 16 vCPUs (AMD EPYC).", "r²SCAN+rVV10 single point of a slab in our DFT code (30 atoms): 172 s on 16 vCPUs (AMD EPYC)."]}